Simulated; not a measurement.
{"series": "Adsorption of H2 on α-Al₂O₃(0001)", "what_changes": "how the surface is ended", "about": "These values are gathered from the members' own records, and the series may have further members that aren't given here. A pair of members is compared in the methods that have both. The methods disagree on it if two put it in opposite orders, each by more than any stated margin, and it's otherwise too close to tell if one is within that margin. Signs are counted likewise. A percentage is null where the mean size is within the margin. Agreement between methods doesn't show that they're right.", "quantities": [{"quantity": "adsorption energy, in eV", "methods_and_checks": ["Plane-wave PAW DFT, with one adsorbate in a periodic slab's cell. A learned potential proposed the poses, r²SCAN+rVV10 relaxed the best, and the other functionals took its lowest structure, which they relaxed again on metals and left as it was elsewhere, so another form may be lower in them. Each value is for the lowest structure found in which the adsorbate stays whole, counted from the clean slab and the free adsorbate, and is negative for binding. A member that reacted in every start, or in effect in its lowest structure, is missing. Reactions weren't searched for and no barrier was calculated, so a member with no remark on a lower product may be only metastable too. Members can also differ in their cell, as each one's coverage shows, and unlike surfaces in their slab's thickness and in how fully they're ended."], "members": [{"member": "bare α-Al₂O₃(0001)", "note": "0.7 per nm²; H partly bonded to the surface's Al at 2.10 Å", "r²SCAN+rVV10": -0.23, "rev-vdW-DF2": -0.18, "RPBE-D3": -0.16, "HSE06-D3": -0.24, "ωB97M-V": -0.21}, {"member": "fluorinated α-Al₂O₃(0001), with 15.3 bridging F per nm²", "note": "0.7 per nm²; no bond to the surface; its class is unchecked against measurements", "r²SCAN+rVV10": -0.04, "rev-vdW-DF2": -0.04, "RPBE-D3": -0.06, "HSE06-D3": -0.06, "ωB97M-V": -0.05}, {"member": "hydroxylated α-Al₂O₃(0001), with 15.3 bridging OH per nm²", "note": "0.7 per nm²; no bond to the surface; its class is unchecked against measurements", "r²SCAN+rVV10": -0.09, "rev-vdW-DF2": -0.08, "RPBE-D3": -0.12, "HSE06-D3": -0.1, "ωB97M-V": -0.09}], "agreement": {"margin": 0.05, "all methods": {"on_each_member's_sign": {"agree": 2, "disagree": 0, "too_close_to_tell": 1}, "on_each_pair's_order": {"agree": 1, "disagree": 0, "too_close_to_tell": 2}}, "rev-vdW-DF2 against r²SCAN+rVV10": {"on_each_member's_sign": {"agree": 2, "disagree": 0, "too_close_to_tell": 1}, "on_each_pair's_order": {"agree": 2, "disagree": 0, "too_close_to_tell": 1}, "mean_difference": 0.02, "mean_absolute_difference_as_percent_of_the_mean_size": 16.7, "mean_absolute_difference_in_changes_between_members_as_percent_of_their_mean_size": 26.3}, "RPBE-D3 against r²SCAN+rVV10": {"on_each_member's_sign": {"agree": 2, "disagree": 0, "too_close_to_tell": 1}, "on_each_pair's_order": {"agree": 1, "disagree": 0, "too_close_to_tell": 2}, "mean_difference": 0.00667, "mean_absolute_difference_as_percent_of_the_mean_size": 33.3, "mean_absolute_difference_in_changes_between_members_as_percent_of_their_mean_size": 52.6}, "HSE06-D3 against r²SCAN+rVV10": {"on_each_member's_sign": {"agree": 2, "disagree": 0, "too_close_to_tell": 1}, "on_each_pair's_order": {"agree": 2, "disagree": 0, "too_close_to_tell": 1}, "mean_difference": -0.0133, "mean_absolute_difference_as_percent_of_the_mean_size": 11.1, "mean_absolute_difference_in_changes_between_members_as_percent_of_their_mean_size": 5.3}, "ωB97M-V against r²SCAN+rVV10": {"on_each_member's_sign": {"agree": 2, "disagree": 0, "too_close_to_tell": 1}, "on_each_pair's_order": {"agree": 2, "disagree": 0, "too_close_to_tell": 1}, "mean_difference": 0.00333, "mean_absolute_difference_as_percent_of_the_mean_size": 8.3, "mean_absolute_difference_in_changes_between_members_as_percent_of_their_mean_size": 15.8}}}]}